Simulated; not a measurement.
{"property": "how strain changes a point defect's energies", "host": "silicon", "formula": "Si", "defect": "Ga on a site of Si paired with an interstitial F", "symbol": "Ga_Si–F_i", "method": "Plane-wave PAW DFT, in a supercell of 256 sites with one k-point away from Γ, Gaussian smearing of 0.01 eV and no symmetry, at 0 K and without vibrations, dispersion or spin–orbit coupling. Each charge starts from its own lowest site, structure and spin, which a search of many sites, rebonded shapes and random moves had found in r²SCAN and HSE06, without strain and with an older build. HSE06 relaxed the atoms to 0.005 eV/Å without strain, and to 0.01 at each strain of the series. DD-r²SCAN and r²SCAN each moved the atoms again, without strain. Each method has its own lattice and elastic constants, and its cutoff's middle is 510 eV in HSE06, 570 eV in DD-r²SCAN and 570 eV in r²SCAN. DD-r²SCAN is a dielectric-dependent global hybrid on r²SCAN, whose 8.5% of exact exchange is the inverse of r²SCAN's optical permittivity. G₀W₀ gives only the slope of the host's gap, on r²SCAN's orbitals and lattice and among 6×6×6 k-points, and warned that its gap or screening isn't converged. Each relaxed cell was searched for lower electronic states. A strained one starts from the unstrained structure and magnetic order, so another form may come lower under strain. Dipoles come from the stress less the perfect supercell's, averaged over the defect's own symmetry.", "known_error": "Against measurements, and as a share of their mean size, HSE06 missed the volumes of 12 dopants in Si, Ge, GaAs and diamond by 20% on average, the pressure shifts of 16 levels in Si, Ge, GaAs and InP by 19%, and the traceless dipoles of 6 defects in Si and diamond by 26%, with every clear sign right. Most of those levels' shifts are largely the band's own. No other host was checked, and so no oxide or nitride.", "definitions": "Strain and stress are positive in tension. The conventional cell's a lies along x and its b in the plane of x and y, and tensors are listed as xx, yy, zz, yz, xz and xy. The elastic dipole is minus the formation energy's slope in the strain, with the atoms' chemical potentials fixed. The relaxation volume is that energy's slope in the pressure, where 1 Å³ is 6.24 meV/GPa. It's the crystal's change of volume at a fixed number of sites. An atom's listed neighbours are only its nearest, and may leave out bonds that are over about a tenth longer. Under biaxial strain the crystal is a film on the named plane with a free face, and under uniaxial stress a bar along the named direction with free sides, both by linear elasticity. Slopes are for the printed orientation under each equivalent plane or direction. The series takes at each sign the one that lowers the energy most, as if the defect could turn.", "notes": [], "host_crystal": {"space_group": "Fd-3m", "a_b_c_Å": {"HSE06": [5.439, 5.439, 5.439], "DD-r²SCAN": [5.438, 5.438, 5.438], "r²SCAN": [5.444, 5.444, 5.444]}, "volume_per_atom_Å3": {"HSE06": 20.11, "DD-r²SCAN": 20.1, "r²SCAN": 20.17}, "bulk_modulus_GPa": {"HSE06": 98, "DD-r²SCAN": 99, "r²SCAN": 97}, "elastic_constants_in_HSE06_GPa": {"C11": 169, "C12": 63, "C44": 81}, "band_gap_eV": {"HSE06": 1.14, "DD-r²SCAN": 1.13, "r²SCAN": 0.77}, "gap_under_pressure_meV_per_GPa": {"HSE06": -17.8, "DD-r²SCAN": -17.0, "r²SCAN": -17.7, "G₀W₀": -15.4}}, "states": [{"charge": 0, "net_spin_μB": 0, "structure_in_HSE06": {"point_group_within_0.04_Å": "1", "in_words": "One F lies between the sites, with 1 Si at 1.65 Å. One Ga has 1 F at 1.99 Å and 3 Si at 2.35 to 2.36 Å, and lies 0.73 Å from a site of Si, which in the perfect crystal has 4 neighbours at a mean 2.35 Å. The host's other largest moves are Si by 0.53 Å.", "nearest_atoms_Å": ["F -0.50 0.57 0.64", "Ga 0.50 -0.57 -0.64", "Si -1.56 1.52 1.47", "Si -1.32 -1.62 -1.69", "Si 1.56 1.25 -1.70", "Si 1.58 -1.64 1.17"]}, "elastic_dipole_eV": {"HSE06": [10.2, 10.5, 10.6, 3.9, -3.7, -3.5], "DD-r²SCAN": [9.8, 10.2, 10.3, 4.1, -3.7, -3.5], "r²SCAN": [9.6, 9.9, 10.1, 4.0, -3.8, -3.4]}, "relaxation_volume_Å3": {"HSE06": 17.0, "DD-r²SCAN": 16.4, "r²SCAN": 16.3}, "slopes_of_the_formation_energy": {"meV_per_%_of_biaxial_strain": {"(0 0 1)": {"HSE06": -128, "DD-r²SCAN": -125, "r²SCAN": -121}, "(0 1 0)": {"HSE06": -130, "DD-r²SCAN": -127, "r²SCAN": -125}, "(1 0 0)": {"HSE06": -135, "DD-r²SCAN": -133, "r²SCAN": -129}}, "meV_per_%_of_strain_under_uniaxial_stress": {"[1 1 0]": {"HSE06": -23, "DD-r²SCAN": -21, "r²SCAN": -21}, "[1 -1 0]": {"HSE06": -97, "DD-r²SCAN": -95, "r²SCAN": -93}, "[1 0 -1]": {"HSE06": -100, "DD-r²SCAN": -99, "r²SCAN": -98}, "[0 1 1]": {"HSE06": -105, "DD-r²SCAN": -105, "r²SCAN": -103}, "[1 0 1], [0 1 -1]": {"HSE06": -21, "DD-r²SCAN": -19, "r²SCAN": -18}}}}], "agreement_of_the_methods": "Each of the defect's volumes and slopes has 3 methods. Of the 9 that aren't close to zero, they agree on every sign, and their range is a median 4% of the largest size.", "series_in_HSE06": {"hydrostatic_pressure": {"volume_change_%": [-1.5, 0.0, 1.5], "pressure_GPa": [1.52, 0.0, -1.42], "band_gap_eV": [1.109, 1.136, 1.162], "charge_0": {"change_in_formation_energy_meV": [157, 0, -155], "mean_distance_from_F_to_its_1_nearest_Si_Å": [1.646, 1.646, 1.645], "mean_distance_from_Ga_to_its_1_nearest_F_Å": [1.987, 1.99, 1.993]}}, "biaxial_strain_on_(0 0 1)_unless_another_is_named": {"strain_%": [-2.0, -1.0, 0.0, 1.0, 2.0], "stress_GPa": [-3.92, -1.9, 0.0, 1.8, 3.49], "volume_change_per_unit_strain": 1.26, "band_gap_eV": [0.89, 1.015, 1.136, 0.965, 0.8], "charge_0": {"plane": ["(0 0 1)", "(0 0 1)", null, "(1 0 0)", "(1 0 0)"], "change_in_formation_energy_meV": [246, 126, 0, -137, -276], "mean_distance_from_F_to_its_1_nearest_Si_Å": [1.648, 1.646, 1.646, 1.648, 1.65], "mean_distance_from_Ga_to_its_1_nearest_F_Å": [1.994, 1.991, 1.99, 2.0, 2.01]}}, "uniaxial_stress_along_[1 1 0]_unless_another_is_named": {"strain_%": [-1.0, 0.0, 1.0], "stress_GPa": [-1.76, 0.0, 1.7], "volume_change_per_unit_strain": 0.59, "band_gap_eV": [1.027, 1.136, 1.048], "charge_0": {"direction": ["[0 1 -1]", null, "[0 1 1]"], "change_in_formation_energy_meV": [21, 0, -107], "mean_distance_from_F_to_its_1_nearest_Si_Å": [1.646, 1.646, 1.648], "mean_distance_from_Ga_to_its_1_nearest_F_Å": [1.992, 1.99, 2.001]}}}, "run_times": ["HSE06 relaxation and search for lower states of the perfect supercell, in the DFT code (256 atoms): 48 s on one H200.", "HSE06 relaxation and search for lower states, in the DFT code (257 atoms): 52 s on one H200.", "HSE06 relaxations and searches for lower states under strain of the perfect supercell, in the DFT code, 4 runs (256 atoms): 83 to 147 s each on one H200.", "HSE06 relaxations and searches for lower states under strain of the perfect supercell, in the DFT code (256 atoms): 84 s on one H100.", "HSE06 relaxations and searches for lower states under strain, in the DFT code (257 atoms): 373 s on one H200.", "DD-r²SCAN relaxation and search for lower states of the perfect supercell, in the DFT code (256 atoms): 62 s on one H200.", "DD-r²SCAN relaxation and search for lower states, in the DFT code (257 atoms): 65 s on one H200.", "r²SCAN relaxation and search for lower states of the perfect supercell, in the DFT code (256 atoms): 229 s on 16 vCPUs (AMD EPYC).", "r²SCAN relaxation and search for lower states, in the DFT code (257 atoms): 230 s on 16 vCPUs (AMD EPYC)."]}